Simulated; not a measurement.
{"formula": "Rb3TaF8", "space_group": "P6_3mc", "property": "Bader charges", "method": {"name": "r²SCAN, with Bader's analysis of the density", "program": "our DFT code", "known_error": "In our tests on over 100 crystals, our DFT code's and VASP's mean charges of an element differed by 0.01 e in the median, and by about 0.3 e at most, in perchlorates, where our DFT code's match a calculation with all the electrons."}, "notes": ["Sites are numbered by element in the order of the structure's list, and are given only where an element's atoms differ by 0.05 e or more.", "A Bader charge is not an oxidation state: in a salt it's usually smaller, and in an alloy it also counts how the atoms share the space.", "Our own script averages the atoms' charges, and gives any maximum of the density on a bond between two like atoms of a non-metal or metalloid to those atoms.", "The values leave out spin–orbit coupling.", "The remaining notes are on the crystal's structure and ground state.", "The gap of a halide in r²SCAN is typically 25 to 35% too narrow, by our tests."], "caution": "The crystal's structure or ground state is in some doubt; see the notes after the results.", "structure": {"cell": {"a": 8.55, "c": 6.547}, "sites": [["Rb", "6c", 0.1564, 0.8436, 0], ["Ta", "2b", "1/3", "2/3", 0.4957], ["F", "2a", 0, 0, 0.2549], ["F", "2b", "1/3", "2/3", 0.796], ["F", "6c", 0.2057, 0.7943, 0.571], ["F", "6c", 0.4343, 0.5657, 0.2997]], "relaxed_in": "r²SCAN", "starting_structure": "a guess, made by putting other elements into another crystal's structure, and relaxing or resizing it with learned potentials"}, "values": {"mean_charges_e": {"Rb": 0.92, "Ta": 3.28, "F": -0.75}, "charges_of_unlike_sites_e": {"F1": -0.88, "F2": -0.73, "F3": -0.73, "F4": -0.74}, "mean_basin_volumes_Å3": {"Rb": 25.1, "Ta": 8.6, "F": 15.4}}, "ground_state": {"method": "r²SCAN", "program": "our DFT code", "energy_above_hull_meV_per_atom": 0, "magnetic_order": "none"}, "notes_on_the_results": {"notes": ["The remaining notes are on the crystal's structure and ground state.", "Learned potentials relaxed some other structures of this formula and put them higher, and DFT didn't calculate them, so one may still be lower."]}, "run_times": {"this_property": ["Our DFT code, r²SCAN single point with Bader charges (24 atoms, 150 k-points): 44 s on 4 vCPUs (Intel Xeon)."]}}